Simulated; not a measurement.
{"material": "F-43m VFeSb(100) on Pm-3m Mg₃NF₃(100)", "family": "junctions of semiconductors and insulators", "design": {"substrate": "Mg3NF3", "film": "VFeSb", "fit": 1}, "method": "One abrupt interface between two stoichiometric slabs in vacuum, at 0 K, with the film strained to the substrate. Indices are on the axes of each space group's standard setting. Each crystal was relaxed beforehand in r²SCAN+rVV10 in VASP. The learned potential PET-MAD ranked its faces and endings, and with D3 chose the arrangement, and but for magnetic metals and some other magnets set the film's thinning and inner displacements and each slab's far face, which DFT holds as they are. r²SCAN+rVV10 in our DFT code (PAW, 480 eV, dipole correction) relaxed up to 6 Å on each side of the interface, and the same atoms of each slab alone, for up to three pairs of endings. The values are those of the pair with the highest work of separation less the cost of its two cuts, which is the potential's less what the bare slabs gain in DFT. Band edges are those of the unstrained bulk crystals in HSE06, plus any spin–orbit shift from r²SCAN in VASP, lined up by the atoms' potentials in each slab's middle, and followed to the interface along any field there.", "check_against_measurements": {"summary": "The valence offsets were compared with published measurements on 103 pairs, whatever face was measured, and the conduction offsets on 40, many of them derived from measured gaps. They were 0.91 and 0.93 eV off (root mean square). Half of the valence offsets were within 0.38 eV, but 19 missed by over 1 eV, and the worst by 3.9 eV. Sorted afterwards, those with a face that is said to be made neutral by a partly filled plane, or with a warning of a field, did no better than predicting no change, and those with a gap of over 6 eV were about 1.2 eV off. The work and the dipole are unchecked. About a fifth of the library was added after this comparison: most of its magnets, ordered alloys and semimetals, every crystal of over 24 atoms, and those with Pr, Nd or a noble gas.", "properties": {"valence offset": {"bar": "missed, with a mean error in a change of 0.92 eV, against a bar of 0.35 and 1.76 for predicting no change", "least_change_taken_as_resolved": "0.95 eV"}, "conduction offset": {"bar": "missed, with a mean error in a change of 0.70 eV, against a bar of 0.35 and 1.42 for predicting no change", "least_change_taken_as_resolved": "0.95 eV"}}}, "known_limit": "Our DFT code often warns that a k-mesh, which is shifted off Γ, lacks the crystal's symmetry. For 107 bulk crystals with that warning, the HSE06 gaps were within 0.1 eV of VASP's. Its effect on the slabs is untested.", "warnings": ["Nothing tests how far the two crystals would react in time, or whether this interface could be grown. Other faces, endings or oxygen contents can give very different values."], "caution": "Some of these results are doubtful; see the notes after them.", "substrate": {"formula": "Mg3NF3", "space_group": "Pm-3m", "lattice_lengths_A": [4.181, 4.181, 4.181], "face": "(100)", "cells_in_the_ending": 1, "outer_planes_before_relaxing": "Mg₂NF, MgF₂ at 2.1 Å", "on_the_relaxed_bare_face": "each element's outermost atom lies at a depth of 0.0 Å for F, 0.2 Å for Mg and 0.2 Å for N", "hse06_gap_eV": 5.48, "r2scan_rvv10_gap_without_spin_orbit_coupling_eV": 4.52, "spin_orbit_coupling_included": false, "bare_ionisation_energy_eV": 6.04, "bare_electron_affinity_eV": 0.56}, "film": {"formula": "VFeSb", "space_group": "F-43m", "lattice_lengths_A": [5.738, 5.738, 5.738], "face": "(100)", "cells_in_the_ending": 2, "outer_planes_before_relaxing": "Fe, V₂Sb₂ at 1.4 Å, Fe₂ at 2.9 Å", "on_the_relaxed_bare_face": "each element's outermost atom lies at a depth of 0.0 Å for Fe, 0.8 Å for Sb and 1.0 Å for V", "note": "The lattice lengths are the unstrained crystal's, and the bare levels the strained film's.", "hse06_gap_eV": 1.44, "r2scan_rvv10_gap_without_spin_orbit_coupling_eV": 0.6, "spin_orbit_coupling_included": true, "bare_ionisation_energy_eV": 4.77, "bare_electron_affinity_eV": 3.32}, "fit": "2 cells of VFeSb(100) on 2 of Mg₃NF₃(100), with [001] along [011], in 35.0 Å² and 118 atoms; the film is strained by +3.0% and +3.0% in the plane and −1.7% along its normal", "values": {"valence_offset_eV": 2.2, "conduction_offset_eV": -1.83, "work_of_separation_J_per_m2": 1.57, "shortest_distance_across_A": 1.85, "interface_dipole_eV": 0.93, "alignment": "straddling (type I), with the lower conduction edge in VFeSb and the higher valence edge in VFeSb"}, "standard_errors": {}, "definitions": {"valence_offset_eV": "The film's valence edge less the substrate's.", "conduction_offset_eV": "The film's conduction edge less the substrate's.", "work_of_separation_J_per_m2": "The energy to part the interface into two relaxed slabs, with the film still strained.", "shortest_distance_across_A": "The shortest distance between an atom of the substrate and one of the film.", "interface_dipole_eV": "How far joining raises the film's levels against the substrate's, from where a common vacuum level puts them."}, "search": ["the learned potential PET-MAD, with D3's dispersion, relaxed 32 placings of 2 pairs of endings, and has a work of separation of 1.60 J/m² for this one", "Mg₃NF₃ ends, before relaxing and in one cell of its face, in Mg₂NF, MgF₂ at 2.1 Å", "VFeSb(100) is made neutral by a partly filled outer plane, and ends, before relaxing and in 2 cells of its face, in Fe, V₂Sb₂ at 1.4 Å, Fe₂ at 2.9 Å"], "other_endings": ["in the same DFT with Mg₃NF₃ ending in MgF₂, Mg₂NF at 2.1 Å, which ranks 0.67 J/m² behind: valence offset +1.15 eV, conduction offset −2.89 eV, dipole +0.60 eV and work of separation 0.90 J/m², with a bare ionisation energy of 5.32 eV for Mg₃NF₃ and Fe–F nearest across (its joined cell's furthest atom, of Fe, moved 0.43 Å; less sure, for next to no gap in the joined cell and states deep in a bare slab's gap)"], "bonding": "shortest distance across 1.85 Å (Fe–N, the film's atom first); contacts within 1.17 times their covalent radii and 0.7 Å of both atoms' shortest: Fe–N 2.9 per nm² at 1.85 Å, Sb–Mg 5.7 per nm² at 3.07 Å, V–Mg 5.7 per nm² at 3.41 Å", "structure": {"cell_A": [[4.181, 4.181, 0.0], [-4.181, 4.181, 0.0], [0.0, 0.0, 56.0]], "symbols": "Mg F F Mg Mg N F Mg F F Mg Mg N F Mg F F Mg Mg N F Mg F F Mg Mg N F Mg F F Mg Mg N F Mg F F Mg Mg N F Mg F F Mg Mg N F Mg F F Mg Mg N F Mg F F Mg Mg N F Mg F F Mg Mg N F Fe V Sb V Sb Fe Fe V Sb V Sb Fe Fe V Sb V Sb Fe Fe V Sb V Sb Fe Fe V Sb V Sb Fe Fe V Sb V Sb Fe Fe V Sb V Sb Fe Fe V Sb V Sb Fe", "substrate_atoms": 70, "positions_from_the_learned_potential_A": [[2.09, 2.09, 6.66], [-2.1, 4.18, 6.59], [-0.0, 2.09, 6.59], [-0.0, 2.09, 8.69], [-2.1, 4.18, 8.69], [2.09, 2.09, 8.71], [4.18, 4.18, 8.72], [2.09, 2.09, 10.8], [-2.09, 4.18, 10.8], [-0.0, 2.09, 10.8], [0.0, 2.09, 12.9], [-2.09, 4.18, 12.9], [2.09, 2.09, 12.9], [0.0, 0.0, 12.9], [2.09, 2.09, 14.99], [-2.09, 4.18, 14.99], [0.0, 2.09, 14.99], [0.0, 2.09, 17.08], [-2.09, 4.18, 17.08], [2.09, 2.09, 17.08], [0.0, 0.0, 17.08], [2.09, 2.09, 19.17], [-2.09, 4.18, 19.17], [0.0, 2.09, 19.17], [0.01, 2.09, 21.27], [-2.09, 4.19, 21.27], [-2.09, 6.27, 21.26], [-4.18, 4.18, 21.28], [-2.09, 6.27, 23.35], [-2.09, 4.23, 23.38], [0.05, 2.09, 23.38], [-0.05, 2.09, 25.49], [-2.08, 4.12, 25.5], [-2.08, 6.27, 25.55], [-4.17, 4.18, 25.41], [2.09, 6.27, 6.66], [2.08, 4.18, 6.59], [-0.0, 6.27, 6.59], [-0.0, 6.27, 8.69], [2.09, 4.18, 8.69], [2.09, 6.27, 8.71], [-0.0, 4.18, 8.72], [2.09, 6.27, 10.8], [2.09, 4.18, 10.8], [-0.0, 6.27, 10.8], [-0.0, 6.27, 12.9], [2.09, 4.18, 12.9], [-2.09, 2.09, 12.9], [0.0, 4.18, 12.9], [-2.09, 2.09, 14.99], [2.09, 4.18, 14.99], [-0.0, 6.27, 14.99], [-0.0, 6.27, 17.08], [2.09, 4.18, 17.08], [-2.09, 2.09, 17.08], [0.0, 4.18, 17.08], [-2.09, 2.09, 19.17], [2.09, 4.18, 19.17], [-0.0, 6.27, 19.17], [-0.0, 6.27, 21.27], [2.09, 4.18, 21.27], [-2.09, 2.09, 21.27], [0.0, 4.18, 21.28], [-2.08, 2.09, 23.34], [2.09, 4.14, 23.39], [-0.04, 6.27, 23.38], [0.07, 6.27, 25.48], [2.1, 4.24, 25.51], [-2.08, 2.09, 25.36], [0.01, 4.18, 25.4], [2.13, 6.23, 49.41], [-2.05, 3.83, 48.19], [-0.24, 6.23, 48.5], [2.14, 4.44, 48.19], [0.32, 2.05, 48.5], [-4.14, 4.14, 46.94], [0.04, 4.14, 46.94], [0.05, 2.04, 45.59], [2.13, 4.14, 45.5], [0.04, 6.23, 45.59], [-2.05, 4.13, 45.5], [2.13, 6.23, 44.13], [-2.05, 6.23, 44.13], [-2.05, 4.13, 42.72], [0.04, 6.23, 42.72], [2.13, 4.13, 42.72], [0.04, 2.04, 42.72], [0.04, 8.32, 41.31], [0.04, 4.13, 41.31], [0.04, 2.04, 39.9], [2.13, 4.14, 39.9], [0.04, 6.22, 39.9], [-2.05, 4.14, 39.9], [2.13, 6.23, 38.49], [-2.05, 6.23, 38.49], [-2.05, 4.13, 37.08], [0.04, 6.23, 37.08], [2.13, 4.13, 37.08], [0.04, 2.04, 37.08], [0.04, 8.32, 35.67], [0.04, 4.13, 35.67], [0.04, 2.04, 34.26], [2.13, 4.14, 34.26], [0.04, 6.22, 34.26], [-2.05, 4.14, 34.26], [2.13, 6.23, 32.85], [-2.05, 6.23, 32.85], [-2.05, 4.15, 31.41], [0.04, 6.24, 31.47], [2.13, 4.16, 31.42], [0.04, 2.06, 31.47], [-4.15, 4.15, 30.03], [0.03, 4.15, 30.03], [0.29, 2.08, 28.76], [2.12, 4.4, 28.53], [-0.23, 6.27, 28.76], [-2.06, 3.94, 28.52], [-2.06, 6.27, 27.41]], "relaxed_positions_A": [[2.09, 2.09, 6.66], [-2.1, 4.18, 6.59], [-0.0, 2.09, 6.59], [-0.0, 2.09, 8.69], [-2.1, 4.18, 8.69], [2.09, 2.09, 8.71], [4.18, 4.18, 8.72], [2.09, 2.09, 10.8], [-2.09, 4.18, 10.8], [-0.0, 2.09, 10.8], [0.0, 2.09, 12.9], [-2.09, 4.18, 12.9], [2.09, 2.09, 12.9], [0.0, 0.0, 12.9], [2.09, 2.09, 14.99], [-2.09, 4.18, 14.99], [0.0, 2.09, 14.99], [0.0, 2.09, 17.08], [-2.09, 4.18, 17.08], [2.09, 2.09, 17.08], [0.0, 0.0, 17.08], [2.09, 2.09, 19.17], [-2.09, 4.18, 19.17], [0.0, 2.09, 19.17], [0.01, 2.09, 21.27], [-2.09, 4.19, 21.27], [-2.09, 6.27, 21.26], [-4.18, 4.18, 21.27], [-2.09, 6.27, 23.36], [-2.09, 4.23, 23.38], [0.05, 2.09, 23.38], [-0.07, 2.09, 25.53], [-2.09, 4.12, 25.51], [-2.09, 6.27, 25.56], [-4.18, 4.18, 25.43], [2.09, 6.27, 6.66], [2.08, 4.18, 6.59], [-0.0, 6.27, 6.59], [-0.0, 6.27, 8.69], [2.09, 4.18, 8.69], [2.09, 6.27, 8.71], [-0.0, 4.18, 8.72], [2.09, 6.27, 10.8], [2.09, 4.18, 10.8], [-0.0, 6.27, 10.8], [0.0, 6.27, 12.9], [2.09, 4.18, 12.9], [-2.09, 2.09, 12.9], [0.0, 4.18, 12.9], [-2.09, 2.09, 14.99], [2.09, 4.18, 14.99], [0.0, 6.27, 14.99], [0.0, 6.27, 17.08], [2.09, 4.18, 17.08], [-2.09, 2.09, 17.08], [0.0, 4.18, 17.08], [-2.09, 2.09, 19.17], [2.09, 4.18, 19.17], [0.0, 6.27, 19.17], [-0.0, 6.27, 21.27], [2.09, 4.17, 21.27], [-2.09, 2.09, 21.27], [0.0, 4.18, 21.27], [-2.09, 2.09, 23.34], [2.09, 4.13, 23.38], [-0.05, 6.27, 23.38], [0.08, 6.27, 25.52], [2.09, 4.24, 25.51], [-2.09, 2.09, 25.36], [0.0, 4.18, 25.43], [2.12, 6.26, 49.49], [-2.06, 3.87, 48.27], [-0.25, 6.27, 48.58], [2.12, 4.48, 48.27], [0.31, 2.09, 48.59], [-4.15, 4.17, 47.03], [0.03, 4.17, 47.03], [0.03, 2.08, 45.67], [2.12, 4.17, 45.58], [0.03, 6.26, 45.67], [-2.06, 4.17, 45.58], [2.12, 6.26, 44.21], [-2.06, 6.26, 44.21], [-2.06, 4.17, 42.8], [0.03, 6.26, 42.8], [2.12, 4.17, 42.8], [0.03, 2.08, 42.8], [0.03, 8.35, 41.39], [0.03, 4.17, 41.39], [0.03, 2.08, 39.98], [2.12, 4.17, 39.98], [0.03, 6.26, 39.98], [-2.06, 4.17, 39.98], [2.12, 6.26, 38.57], [-2.06, 6.26, 38.57], [-2.06, 4.17, 37.16], [0.03, 6.26, 37.16], [2.12, 4.17, 37.16], [0.03, 2.08, 37.16], [0.03, 8.35, 35.75], [0.03, 4.17, 35.75], [0.03, 2.08, 34.34], [2.12, 4.17, 34.34], [0.03, 6.26, 34.34], [-2.06, 4.17, 34.34], [2.12, 6.26, 32.93], [-2.06, 6.26, 32.93], [-2.06, 4.2, 31.45], [0.05, 6.26, 31.57], [2.12, 4.15, 31.45], [0.01, 2.08, 31.57], [-4.16, 4.17, 30.1], [0.02, 4.17, 30.1], [0.44, 2.08, 28.9], [2.11, 4.45, 28.57], [-0.39, 6.26, 28.9], [-2.07, 3.9, 28.57], [-2.08, 6.27, 27.41]], "largest_force_eV_per_A": 0.021}, "notes_on_the_results": {"warnings": ["Alone, the slab of VFeSb has states deep in its gap, as a face that isn't fully reconstructed does. Its bare levels, the dipole and the work may therefore be far from a real surface's, and so may the line-up where the crystals hardly bond.", "The joined cell has next to no gap in r²SCAN, so the offsets depend on how the states there are filled."]}, "run_times": ["structure search with the learned potential PET-MAD and D3 (118 atoms): 193 s on 16 vCPUs (AMD EPYC).", "r²SCAN+rVV10 potentials and edges of a bulk crystal in our DFT code, 2 runs (3 to 7 atoms): 7 to 17 s each on 16 vCPUs (Intel Xeon).", "HSE06 band edges of a bulk crystal in our DFT code, 2 runs (3 to 7 atoms): 4 to 13 s each on 16 vCPUs (AMD EPYC, Intel Xeon).", "r²SCAN+rVV10 relaxation of a slab in our DFT code, 5 runs (48 to 118 atoms): 84 to 1,106 s each on 16 vCPUs (AMD EPYC, Intel Xeon).", "r²SCAN+rVV10 single point of a slab in our DFT code, 5 runs (48 to 118 atoms): 28 to 171 s each on 16 vCPUs (AMD EPYC, Intel Xeon)."]}